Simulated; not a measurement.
{"property": "nucleation of a metal on a surface: a small cluster", "metal": "Ir", "atoms": 2, "substrate": "Si(111), with one H on each top Si atom", "series": ["Ir clusters on Si(111), with one H on each top Si atom, by the number of atoms", "Clusters of 2 atoms on Si(111), with one H on each top Si atom, by the metal", "Clusters of 2 Ir atoms, by the substrate"], "slab": "The slab was cut from the bulk crystal, with 3 bilayers and an H-capped back. The lowest bilayer and its H are held. Its cell has 72 atoms.", "method": "Plane-wave PAW DFT, with a dipole correction, a 2×2 k-mesh and 0.03 eV of Gaussian smearing, from which the energies are extrapolated to none. r²SCAN+rVV10 (cutoff 570 eV) chose the structures. PBEsol (510 eV) and rev-vdW-DF2 (510 eV) relaxed those again wherever they give a value, with no wider search. All are on r²SCAN+rVV10's lattice. HSE06+D3(BJ) (510 eV) gives single points on r²SCAN+rVV10's structures. In the DFT code each final energy had a search for lower electronic states with collinear spins, which doesn't try every magnetic order. There is no spin–orbit, zero-point or thermal term, and no vibrations were calculated. The free atom is in each method's lowest state, which needn't be the real atom's.", "search": "The learned potentials PET-MAD-S v1.6.0 and PET-OMat-S v1.0.0 (with D3) and a third one relaxed 486 random, grown and altered starts, some of them as deep as the lone adatom, and any that split or came within 4.3 Å of its periodic image was dropped. r²SCAN+rVV10 at 450 eV on a 1×1 k-mesh shifted off Γ began to relax 15 of their low structures, and went on with 7, of which 4 had the full settings. A potential also chose some of the relaxations' steps, but every structure here ends on DFT's own forces (at most 0.06 eV/Å, or 0.08 in the other relaxed methods). The lone adatom was relaxed from a structure that another search had found.", "definitions": "On the learned potentials most of this metal's clusters break bonds of this surface, so flat and heaped ones aren't compared. The energies are of the lowest structure that was met by relaxing clusters onto the surface, and include any reaction, so the binding against free atoms is only a lower bound. A positive binding is a gain.", "known_errors": "This method missed our own marks against measurements. In r²SCAN+rVV10, dimers' binding on metals had a median error of 47% (0.09 eV; always guessing the measured median gives 34%), too strong in 6 of 14, with the right sign in 10 of 11 changes over 0.1 eV. Lone atoms' binding, nearly all on metals, had a median error of 26% (0.53 eV; always guessing the measured median gives 15%), too strong in 21 of 26, with the right sign in 48 of 62 changes over 0.1 eV. Whether the flat cluster of six is the lower gave the observed wetting in 50 of 59 pairs, and wrongly said 'wets' in 9 and 'does not wet' in 0, while guessing that metals alone are wetted gets 50. No nitride, silica or passivated face was among these. A search of twice the effort from another seed, on 5 random pairs of this sort, ended over 0.1 eV lower for 3 of 10 structures and as much higher for 1 (by at most 0.6 eV, or 4% of that one's binding against free atoms).", "doubts": ["Some of these results are doubtful; see the notes after them."], "energies_eV": {"binding per atom, against lone adatoms": {"r²SCAN+rVV10": 0.59, "PBEsol": 0.5, "rev-vdW-DF2": 0.67, "HSE06+D3(BJ)": 0.63}, "energy per atom over the bulk metal": {"r²SCAN+rVV10": 1.4, "PBEsol": 1.17, "rev-vdW-DF2": 1.34}, "binding per atom, against free atoms": {"r²SCAN+rVV10": 6.18, "PBEsol": 7.21, "rev-vdW-DF2": 6.37, "HSE06+D3(BJ)": 5.87}}, "agreement_on_the_sign": {"binding per atom, against lone adatoms": "all 4 methods agree"}, "structures_in_r²SCAN+rVV10": {"surface_cell_ang": [[11.53, 0.0], [-5.77, 9.99]], "lowest": {"shape": "a line", "distances_between_neighbours_ang": [3.0], "each_atom's_nearest_in_the_slab_ang": ["Si 2.26, Si 2.30, Si 2.33, Si 2.59", "Si 2.30, Si 2.37, Si 2.39, Si 2.42, Si 2.50"], "heights_over_the_clean_slab's_highest_atom_but_H_ang": [0.24, -1.3], "slab_bonds_parted": {"Si–Si": 4}, "largest_move_of_a_slab_atom_but_H_ang": 1.2, "atoms'_Hirshfeld_moments_muB": [0.0, 0.0], "moment_of_the_cell_muB": 0.0, "highest_filled_and_lowest_empty_level_on_the_mesh_from_the_vacuum_eV": [-4.93, -4.15], "binding_within_the_cluster_lifted_off_and_frozen_eV": 1.92, "binding_of_that_frozen_cluster_to_the_slab_eV": 10.44, "distance_to_its_periodic_image_ang": 9.2, "atoms_from_its_middle_ang": ["Ir -1.24 -0.35 0.77", "Ir 1.24 0.35 -0.77"], "nearest_slab_atoms_ang": ["Si -0.81 1.50 -0.44", "Si 2.46 1.59 0.74", "Si -3.46 0.19 1.04", "Si 0.82 0.23 1.70", "Si 2.39 1.46 -2.54", "Si 0.61 -1.91 -0.19", "Si -3.15 -1.83 -0.27", "Si -1.31 -3.04 0.58", "Si 0.55 -1.89 -2.57", "Si 2.47 -0.74 -3.37", "H -1.40 -3.16 2.07", "H 1.43 -0.86 2.54", "H -4.22 -0.26 2.25"]}}, "states_in_HSE06+D3(BJ)": {"lowest": {"moment_of_the_cell_muB": 0.0, "highest_filled_and_lowest_empty_level_on_the_mesh_from_the_vacuum_eV": [-5.12, -3.95]}, "clean slab": {"band_edges_from_the_vacuum_on_a_3x3_mesh_through_Gamma_eV": [-5.15, -3.44]}}, "lone_adatom": {"binding_against_the_free_atom_eV": {"r²SCAN+rVV10": 5.59, "PBEsol": 6.71, "rev-vdW-DF2": 5.7, "HSE06+D3(BJ)": 5.24}, "in_r²SCAN+rVV10": {"each_atom's_nearest_in_the_slab_ang": ["Si 2.30, Si 2.37, Si 2.37, Si 2.38, Si 2.44, Si 2.44"], "heights_over_the_clean_slab's_highest_atom_but_H_ang": [-0.02], "largest_move_of_a_slab_atom_but_H_ang": 0.3, "atoms'_Hirshfeld_moments_muB": [0.0], "moment_of_the_cell_muB": 0.0, "work_function_eV": 4.42}}, "free_atom's_unpaired_electrons": {"r²SCAN+rVV10": 3.0, "PBEsol": 3.0, "rev-vdW-DF2": 3.0, "HSE06+D3(BJ)": 3.0}, "bulk_metal_cohesive_energy_eV": {"r²SCAN+rVV10": 7.58, "PBEsol": 8.38, "rev-vdW-DF2": 7.71}, "clean_slab_in_r²SCAN+rVV10": {"band_edges_from_the_vacuum_on_a_3x3_mesh_through_Gamma_eV": [-4.92, -3.63]}, "notes_on_the_results": {"doubts": ["An atom of the lowest cluster lies 1.3 Å below the slab's highest atom but H, and so in the surface or a hollow of it.", "On the learned potentials, bonds of the slab parted under 100% of the clusters of four that were let down on it. Such structures are many, so a lower one may well have been missed, for the lone adatom too."]}, "run_times": ["relaxations with a learned potential, and not DFT, 3 runs (73 to 74 atoms): 6 to 16 s each on one shared H100.", "search for a cluster's structures on the learned potential PET-MAD-S v1.6.0, 2 runs (73 to 74 atoms): 778 to 1,041 s each on 8 vCPUs (AMD EPYC).", "search for a cluster's structures on the learned potential PET-OMat-S v1.0.0, 2 runs (73 to 74 atoms): 613 to 787 s each on 8 vCPUs (AMD EPYC).", "r²SCAN+rVV10 points of a first look at a cluster, in the DFT code, 8 runs (73 to 74 atoms): 78 to 110 s each on 8 vCPUs (AMD EPYC).", "r²SCAN+rVV10 points of a first look at a cluster (first steps chosen on PET-MAD-S v1.6.0, corrected to them), in the DFT code, 3 runs (73 to 74 atoms): 101 to 168 s each on 8 vCPUs (AMD EPYC).", "r²SCAN+rVV10 points of a first look at a cluster (first steps chosen on PET-OMat-S v1.0.0, corrected to them), in the DFT code, 5 runs (73 to 74 atoms): 79 to 166 s each on 8 vCPUs (AMD EPYC).", "r²SCAN+rVV10 points that relax a cluster (first steps chosen on PET-OMat-S v1.0.0, corrected to them), in the DFT code (74 atoms): 53 s on 8 vCPUs (AMD EPYC).", "r²SCAN+rVV10 points that relax a cluster, in the DFT code, 4 runs (73 to 74 atoms): 40 to 176 s each on 8 vCPUs (AMD EPYC).", "r²SCAN+rVV10 points that relax a cluster (first steps chosen on PET-MAD-S v1.6.0, corrected to them), in the DFT code (74 atoms): 91 s on 8 vCPUs (AMD EPYC).", "r²SCAN+rVV10 points that relax a cluster, with the search for lower states (first steps chosen on PET-OMat-S v1.0.0, corrected to them), in the DFT code (74 atoms): 309 s on 16 vCPUs (AMD EPYC).", "r²SCAN+rVV10 points that relax a cluster, with the search for lower states, in the DFT code, 2 runs (73 to 74 atoms): 300 to 409 s each on 16 vCPUs (AMD EPYC).", "search for a cluster's structures at the lone adatom's depth, on the learned potential PET-MAD-S v1.6.0, 2 runs (74 atoms): 90 to 115 s each on 16 vCPUs (AMD EPYC, Intel Xeon).", "search for a cluster's structures at the lone adatom's depth, on the learned potential PET-OMat-S v1.0.0, 2 runs (74 atoms): 71 to 94 s each on 16 vCPUs (AMD EPYC).", "r²SCAN+rVV10 points of a first look at a cluster (first steps chosen on PET-MAD-S v1.6.0, corrected to them), in the DFT code, 3 runs (74 atoms): 19 to 24 s each on one H100.", "r²SCAN+rVV10 points of a first look at a cluster (first steps chosen on PET-OMat-S v1.0.0, corrected to them), in the DFT code, 4 runs (74 atoms): 22 to 32 s each on one H100.", "r²SCAN+rVV10 points that relax a cluster (first steps chosen on PET-OMat-S v1.0.0, corrected to them), in the DFT code, 3 runs (74 atoms): 13 to 30 s each on one H100.", "r²SCAN+rVV10 points that relax a cluster, with the search for lower states (first steps chosen on PET-OMat-S v1.0.0, corrected to them), in the DFT code, 2 runs (74 atoms): 52 to 57 s each on one H100.", "PBEsol points that relax a cluster, with the search for lower states (first steps chosen on PET-OMat-S v1.0.0, corrected to them), in the DFT code (74 atoms): 30 s on one H100.", "rev-vdW-DF2 points that relax a cluster, with the search for lower states (first steps chosen on PET-OMat-S v1.0.0, corrected to them), in the DFT code (74 atoms): 24 s on one H100.", "HSE06+D3(BJ) single point of a cluster on its slab, with the search for lower states, in the DFT code, 2 runs (73 to 74 atoms): 32 to 35 s each on one H100.", "r²SCAN+rVV10 single points of a cluster lifted off its slab, with the search for lower states, in the DFT code (2 atoms): 30 s on one H100.", "r²SCAN+rVV10 relaxation of a clean slab (72 atoms): 62 s on 16 vCPUs (AMD EPYC).", "test of whether clusters break a slab's bonds, on the learned potential PET-MAD-S v1.6.0 (76 atoms): 191 s on 4 vCPUs (AMD EPYC).", "test of whether clusters break a slab's bonds, on the learned potential PET-OMat-S v1.0.0 (76 atoms): 149 s on 4 vCPUs (AMD EPYC).", "drawing of a cluster's random starts, 5 runs (73 to 75 atoms): 1 to 2 s each on 4 vCPUs (AMD EPYC).", "PBEsol relaxation of a clean slab, 2 runs (72 atoms): 11 to 63 s each on 16 vCPUs (AMD EPYC).", "PBEsol points that relax a cluster, with the search for lower states, in the DFT code (73 atoms): 116 s on 16 vCPUs (AMD EPYC).", "rev-vdW-DF2 relaxation of a clean slab, 2 runs (72 atoms): 18 to 55 s each on 16 vCPUs (AMD EPYC).", "rev-vdW-DF2 points that relax a cluster, with the search for lower states, in the DFT code (73 atoms): 148 s on 16 vCPUs (AMD EPYC).", "HSE06+D3(BJ) single point of a cluster on its slab, with the search for lower states, in the DFT code (73 atoms): 28 s on one H200.", "r²SCAN+rVV10 points that relax a cluster, with the search for lower states, in the DFT code (73 atoms): 22 s on one H100.", "PBEsol points that relax a cluster, with the search for lower states, in the DFT code (73 atoms): 19 s on one H100.", "rev-vdW-DF2 points that relax a cluster, with the search for lower states, in the DFT code (73 atoms): 14 s on one H100.", "r²SCAN+rVV10 single point of a clean slab, with the search for lower states, in the DFT code (72 atoms): 57 s on 16 vCPUs (AMD EPYC).", "r²SCAN+rVV10 states of a free atom in the DFT code (1 atoms): 242 s on 8 vCPUs (AMD EPYC).", "r²SCAN+rVV10 relaxation of a bulk metal in the DFT code (1 atoms): 12 s on 8 vCPUs (AMD EPYC).", "r²SCAN+rVV10 single point of a clean slab, for its band edges, in the DFT code (72 atoms): 10 s on one H200.", "PBEsol single point of a clean slab, with the search for lower states, in the DFT code (72 atoms): 51 s on 16 vCPUs (AMD EPYC).", "PBEsol states of a free atom in the DFT code (1 atoms): 33 s on 8 vCPUs (AMD EPYC).", "PBEsol relaxation of a bulk metal in the DFT code (1 atoms): 8 s on 8 vCPUs (AMD EPYC).", "rev-vdW-DF2 single point of a clean slab, with the search for lower states, in the DFT code (72 atoms): 53 s on 16 vCPUs (AMD EPYC).", "rev-vdW-DF2 states of a free atom in the DFT code (1 atoms): 81 s on 8 vCPUs (AMD EPYC).", "rev-vdW-DF2 relaxation of a bulk metal in the DFT code (1 atoms): 10 s on 8 vCPUs (AMD EPYC).", "HSE06+D3(BJ) single point of a clean slab, with the search for lower states, in the DFT code (72 atoms): 27 s on one H200.", "HSE06+D3(BJ) states of a free atom in the DFT code (1 atoms): 86 s on 8 vCPUs (AMD EPYC).", "HSE06+D3(BJ) single point of a clean slab, for its band edges, in the DFT code (72 atoms): 11 s on one H100."]}